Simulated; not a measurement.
{"kind": "a ferroelectric domain wall", "material": "BaTiO₃", "phase": "the tetragonal perovskite (P4mm), whose non-polar parent is cubic", "condition": "on its own relaxed lattice", "wall": "head-to-tail 90° wall on (101)", "method": "Plane-wave PAW DFT at 0 K, with no applied field and no zero-point energy, in the DFT code, whose builds are named with the runs below. The main method is r²SCAN+rVV10, on whose forces the structures were relaxed. The periodic cell has 65 sites and two walls, and is 37 Å long. The learned potential PET-MAD proposed some starts and steps.", "no_result": "On relaxing in r²SCAN+rVV10, even a single domain left its structure, once its symmetry was no longer held.", "run_times": ["r²SCAN+rVV10 relaxation of the unit cell, with starts or steps proposed by the learned potential PET-MAD, and its Berry phases (5 atoms): 33 s on 8 vCPUs (AMD EPYC).", "r²SCAN+rVV10 relaxations and elastic bands of a clean wall in the DFT code, with starts or steps proposed by the learned potential PET-MAD (65 atoms): 385 s on 8 vCPUs (AMD EPYC).", "r²SCAN relaxation of the unit cell, with starts or steps proposed by the learned potential PET-MAD, and its Berry phases (5 atoms): 33 s on 8 vCPUs (AMD EPYC).", "r²SCAN relaxations and elastic bands of a clean wall in the DFT code, with starts or steps proposed by the learned potential PET-MAD (65 atoms): 220 s on 8 vCPUs (AMD EPYC).", "PBEsol relaxation of the unit cell, with starts or steps proposed by the learned potential PET-MAD, and its Berry phases (5 atoms): 43 s on 8 vCPUs (AMD EPYC).", "PBEsol relaxations and elastic bands of a clean wall in the DFT code, with starts or steps proposed by the learned potential PET-MAD (65 atoms): 235 s on 8 vCPUs (AMD EPYC)."]}